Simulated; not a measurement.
{"formula": "Sr3H5At", "space_group": "Cmcm", "property": "effective masses", "method": {"name": "r²SCAN without spin–orbit coupling or phonons, as the bare bands' conductivity masses, averaged over each edge's carriers at 300 K", "program": "The DFT code and BoltzTraP2 26.3.1", "known_error": "In our tests against HSE06 with spin–orbit coupling, r²SCAN's mean masses were 8% off for the electrons of 12 semiconductors and 13% off for the holes of nine, which were mostly too light."}, "notes": ["A carrier's mass is the harmonic mean over directions.", "The distance to the next band is the least at one k-point, among the states within 0.1 eV of the edge.", "Spin–orbit coupling on its heavy atoms can change the masses markedly.", "Coordinates of k are in the reciprocal axes of the conventional cell.", "The remaining notes are on the crystal's structure and ground state.", "Nearly all the compounds of At from which the hull is built are copies of like elements' compounds, so a missing competing phase is likelier than usual.", "Spin–orbit coupling, left out unless a result names it, is strong in At. In our r²SCAN tests it raised four astatides' formation energies by 0.2 eV per At atom, lowered KAtF₄'s by as much, and narrowed the astatides' gaps by up to 0.9 eV.", "The gap in r²SCAN is typically 20 to 30% too narrow, by our tests."], "values": {"electron_mass_mₑ": 0.58, "electron_masses_by_direction_mₑ": {"along b": 0.43, "along c": 0.57, "along a": 0.88}, "electron_density_of_states_mass_mₑ": 0.93, "effective_density_of_conduction_states_at_300_K_per_cm3": 2.2e+19, "conduction_bottom_at": "near k = (0.44, 1, 0)", "distance_to_the_next_conduction_band_eV": 0.57, "hole_mass_mₑ": 0.98, "hole_masses_by_direction_mₑ": {"along a": 0.63, "along c": 0.79, "along b": 4.8}, "hole_density_of_states_mass_mₑ": 1.2, "effective_density_of_valence_states_at_300_K_per_cm3": 3.3e+19, "valence_top_at": "zone-boundary point k = (0, 1, 0)", "distance_to_the_next_valence_band_eV": 0.36}, "structure": {"cell": {"a": 4.114, "b": 13.344, "c": 12.208}, "sites": [["Sr", "4c", 0, 0.0851, 0.25], ["Sr", "8f", 0, 0.3756, 0.0295], ["H", "4a", 0, 0, 0], ["H", "8f", 0, 0.1919, 0.0638], ["H", "8f", 0, 0.4621, 0.6436], ["At", "4c", 0, 0.8154, 0.25]], "relaxed_in": "r²SCAN", "starting_structure": "a guess, made by putting other elements into another crystal's structure, with its cell estimated from like compounds, by learned potentials and a fit to DFT's volumes"}, "ground_state": {"method": "r²SCAN", "program": "dft", "energy_above_hull_meV_per_atom": 23, "magnetic_order": "none"}, "run_times": {"this_property": ["r²SCAN single point with band energies, 5 runs (18 atoms, 40 k-points): from 11 s (bands at 40 k-points) to 44 s (bands at 320 k-points) on 16 vCPUs, summing to 2.1 min.", "r²SCAN single point with band energies (18 atoms, 40 k-points, bands at 1 k-point): 24 s on 4 vCPUs (Intel Xeon).", "BoltzTraP2, band interpolation and Boltzmann transport (18 atoms, 4 bands, 464 irreducible k-points): 5 s on 4 vCPUs (Intel Xeon).", "Together these used 36 vCPU-minutes."]}}